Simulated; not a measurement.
{"material": "P2₁3 CoSi(110) on Pnma MoO₃(100)", "family": "metals on semiconductors and insulators", "design": {"substrate": "MoO3", "film": "CoSi", "fit": 1}, "method": "One abrupt interface between two stoichiometric slabs in vacuum, at 0 K, with the film strained to the substrate. Indices are on the axes of each space group's standard setting. Each crystal was relaxed beforehand in r²SCAN+rVV10 in VASP. The learned potential PET-MAD ranked its faces and endings, and with D3 chose the arrangement, and but for magnetic metals and some other magnets set the film's thinning and inner displacements and each slab's far face, which DFT holds as they are. r²SCAN+rVV10 in our DFT code (PAW, 480 eV, dipole correction) relaxed up to 6 Å on each side of the interface, and the same atoms of each slab alone, for up to three pairs of endings. The values are those of the pair with the highest work of separation less the cost of its two cuts, which is the potential's less what the bare slabs gain in DFT. Band edges are those of the unstrained bulk crystals in HSE06, plus any spin–orbit shift from r²SCAN in VASP, lined up by the atoms' potentials in each slab's middle, and followed to the interface along any field there.", "check_against_measurements": {"summary": "The barriers were compared with published measurements on 249 pairs, whatever face was measured and with a pair's two barriers related by its measured gap, and were 0.45 eV off for electrons and 0.53 for holes (root mean square), with the largest misses on wide gaps. Their differences between two substrates under one metal beat predicting none, though for electrons only narrowly without the gaps of over 5 eV, but those between two metals on one substrate didn't: they were 0.44 eV off against 0.38, though 70% of those measured at 0.2 eV or more had the right sign. The works were compared with those of 62 pairs, mostly from liquid drops on ceramics or glass and then raised by 28% (the median by which the solid metals' calculated surface energies exceed their liquids' measured surface tensions), and were 0.76 J/m² too high on average, most of all on nitrides, SiC and diamond, and their differences were worse than predicting none (1.04 against 0.54 J/m²). The dipole is unchecked. Where two metals' barriers were calculated to differ by 0.65 eV or more, the measured difference was typically a third of that, so a ranking of metals is the calculation's, and may not hold in real contacts. The 25 electron barriers that were calculated at 0.6 eV or less, with 1.5 eV or more for holes, were 0.5 eV too low on average. About a fifth of the library was added after this comparison: most of its magnets, ordered alloys and semimetals, every crystal of over 24 atoms, and those with Pr, Nd or a noble gas. Eleven electron barriers with those metals, seven of them Cr's, were then 0.77 eV off, or 0.43 without Cr on BN, which was 2.2 eV too low. Three more were stopped unfinished.", "properties": {"electron barrier": {"bar": "missed, with an error in a change of substrate of 0.63 eV, against a bar of 0.40 and 1.31 for predicting no change", "least_change_taken_as_resolved": "0.65 eV"}, "hole barrier": {"bar": "missed, with an error in a change of substrate of 0.80 eV, against a bar of 0.40 and 1.71 for predicting no change", "least_change_taken_as_resolved": "0.8 eV"}}, "failed": {"a barrier's change between two metals on one substrate": "an error of 0.44 eV, against a bar of 0.40 and 0.38 for predicting no change", "work of separation": "an error in a change of 1.04 J/m², against a bar of 0.45 and 0.54 for predicting no change"}}, "known_limit": "Against measurements of liquid metals on crystals with a gap, this method's works of separation did worse than predicting no change. They are those of ideal, clean faces, and can be many times the measured ones, above all on diamond, SiC and nitrides.", "warnings": ["Nothing tests how far the two crystals would react in time, or whether this interface could be grown. Other faces, endings or oxygen contents can give very different values."], "caution": "Some of these results are doubtful; see the notes after them.", "substrate": {"formula": "MoO3", "space_group": "Pnma", "lattice_lengths_A": [13.616, 3.687, 3.901], "face": "(100)", "cells_in_the_ending": 1, "outer_planes_before_relaxing": "O, MoO at 1.8 Å, O at 2.2 Å", "on_the_relaxed_bare_face": "each element's outermost atom lies at a depth of 0.0 Å for O and 1.7 Å for Mo", "hse06_gap_eV": 3.2, "r2scan_rvv10_gap_without_spin_orbit_coupling_eV": 2.25, "spin_orbit_coupling_included": true, "bare_ionisation_energy_eV": 9.53, "bare_electron_affinity_eV": 6.32}, "film": {"formula": "CoSi", "space_group": "P2_13", "lattice_lengths_A": [4.376, 4.376, 4.376], "face": "(110)", "cells_in_the_ending": 1, "outer_planes_before_relaxing": "Si, CoSi at 0.6 Å, Co₂ at 1.4 Å, CoSi at 2.1 Å", "on_the_relaxed_bare_face": "each element's outermost atom lies at a depth of 0.0 Å for Si and 0.6 Å for Co", "note": "The lattice lengths are the unstrained crystal's, and the bare levels the strained film's.", "bare_work_function_eV": 5.17}, "fit": "3 cells of CoSi(110) on 6 of MoO₃(100), with [1-11] along [001], in 86.3 Å² and 240 atoms; the film is strained by +3.2% and +2.9% in the plane and −1.8% along its normal", "values": {"electron_barrier_eV": 0.18, "hole_barrier_eV": 3.02, "work_of_separation_J_per_m2": 1.27, "shortest_distance_across_A": 1.61, "interface_dipole_eV": -1.34}, "standard_errors": {"electron_barrier_eV": 0.2, "hole_barrier_eV": 0.2, "interface_dipole_eV": 0.2}, "definitions": {"electron_barrier_eV": "The substrate's conduction edge less the Fermi level.", "hole_barrier_eV": "The Fermi level less the substrate's valence edge.", "work_of_separation_J_per_m2": "The energy to part the interface into two relaxed slabs, with the film still strained.", "shortest_distance_across_A": "The shortest distance between an atom of the substrate and one of the film.", "interface_dipole_eV": "How far joining raises the film's levels against the substrate's, from where a common vacuum level puts them.", "standard_errors": "Rough allowances for tied endings, a field in a slab, charge in r²SCAN's bands or a semimetal's gap on the k-mesh. They aren't statistical, and leave out the method's own error."}, "search": ["the learned potential PET-MAD, with D3's dispersion, relaxed 32 placings, and has a work of separation of 1.40 J/m² for this one", "MoO₃ ends, before relaxing and in one cell of its face, in O, MoO at 1.8 Å, O at 2.2 Å", "CoSi ends, before relaxing and in one cell of its face, in Si, CoSi at 0.6 Å, Co₂ at 1.4 Å, CoSi at 2.1 Å", "CoSi is chiral, and the search may have laid it in either hand"], "other_endings": [], "bonding": "shortest distance across 1.61 Å (Si–O, the film's atom first); contacts within 1.17 times their covalent radii and 0.7 Å of both atoms' shortest: Si–O 5.8 per nm² at 1.61–1.67 Å, Co–O 2.3 per nm² at 1.86–2.06 Å", "structure": {"cell_A": [[0.0, 7.803, 0.0], [-11.061, 0.0, 0.0], [0.0, 0.0, 46.08]], "symbols": "O Mo O O O O Mo O O Mo O O O O Mo O O Mo O O O O Mo O O Mo O O O O Mo O O Mo O O O O Mo O O Mo O O O O Mo O O Mo O O O O Mo O O Mo O O O O Mo O O Mo O O O O Mo O O Mo O O O O Mo O O Mo O O O O Mo O O Mo O O O O Mo O O Mo O O O O Mo O O Mo O O O O Mo O O Mo O O O O Mo O O Mo O O O O Mo O O Mo O O O O Mo O O Mo O O O O Mo O Si Co Si Co Co Co Si Si Si Co Si Co Co Co Si Si Si Co Si Co Co Co Si Si Si Co Si Co Co Co Si Si Si Co Si Co Co Co Si Si Si Co Si Co Co Co Si Si Si Co Si Co Co Co Si Si Si Co Si Co Co Co Si Si Si Co Si Co Co Co Si Si Si Co Si Co Co Co Si Si Si Co Si Co Co Co Si Si Si Co Si Co Co Co Si Si", "substrate_atoms": 144, "positions_from_the_learned_potential_A": [[-6.45, 0.11, 6.67], [-6.45, 0.28, 8.33], [-6.46, 2.02, 8.55], [-4.61, 7.79, 8.87], [-6.46, 3.9, 10.71], [-4.61, 1.88, 11.01], [-4.61, 3.61, 11.24], [-4.61, 3.77, 12.9], [-6.45, 1.82, 13.5], [-6.45, 1.65, 15.16], [-6.45, 3.82, 15.38], [-4.61, 1.95, 15.69], [-6.45, 1.95, 17.51], [-4.61, 0.08, 17.82], [-4.61, 2.25, 18.04], [-4.61, 2.08, 19.71], [-6.45, 0.13, 20.3], [-6.47, 0.28, 21.95], [-6.45, 2.03, 22.22], [-4.65, 0.03, 22.67], [-6.42, 4.05, 24.31], [-4.69, 1.99, 24.67], [-4.61, 3.74, 24.77], [-4.8, 3.97, 26.57], [-6.45, 4.01, 6.67], [-6.45, 4.18, 8.33], [-6.46, 5.92, 8.55], [-4.61, 3.89, 8.87], [-6.46, 0.0, 10.71], [-4.61, 5.78, 11.01], [-4.61, 7.51, 11.24], [-4.61, 7.67, 12.9], [-6.45, 5.72, 13.5], [-6.45, 5.55, 15.16], [-6.45, 7.72, 15.38], [-4.61, 5.85, 15.69], [-6.45, 5.85, 17.51], [-4.61, 3.98, 17.82], [-4.61, 6.15, 18.04], [-4.61, 5.99, 19.71], [-6.45, 4.04, 20.3], [-6.44, 4.19, 21.96], [-6.46, 5.94, 22.2], [-4.6, 3.97, 22.58], [-6.51, 7.7, 24.75], [-4.52, 5.95, 24.83], [-4.61, 7.67, 24.72], [-4.4, 0.37, 26.64], [-2.77, 0.11, 6.67], [-2.77, 0.28, 8.33], [-2.77, 2.02, 8.55], [-0.93, 7.79, 8.87], [-2.77, 3.9, 10.71], [-0.93, 1.88, 11.01], [-0.92, 3.61, 11.24], [-0.92, 3.77, 12.9], [-2.77, 1.82, 13.5], [-2.77, 1.65, 15.16], [-2.77, 3.82, 15.38], [-0.92, 1.95, 15.69], [-2.77, 1.95, 17.51], [-0.92, 0.08, 17.82], [-0.92, 2.25, 18.04], [-0.92, 2.08, 19.71], [-2.77, 0.13, 20.3], [-2.76, 0.29, 21.96], [-2.8, 2.05, 22.2], [-0.92, 0.1, 22.49], [-2.81, 3.97, 24.44], [-0.98, 1.99, 25.07], [-0.89, 3.69, 24.75], [-0.82, 4.44, 26.49], [-2.77, 4.01, 6.67], [-2.77, 4.18, 8.33], [-2.77, 5.92, 8.55], [-0.93, 3.89, 8.87], [-2.77, 0.0, 10.71], [-0.93, 5.78, 11.01], [-0.92, 7.51, 11.24], [-0.92, 7.67, 12.9], [-2.77, 5.72, 13.5], [-2.77, 5.55, 15.16], [-2.77, 7.72, 15.38], [-0.92, 5.85, 15.69], [-2.77, 5.85, 17.51], [-0.92, 3.98, 17.82], [-0.92, 6.15, 18.04], [-0.92, 5.99, 19.71], [-2.77, 4.04, 20.3], [-2.76, 4.18, 21.96], [-2.74, 5.94, 22.2], [-0.89, 3.84, 22.65], [-2.69, 0.12, 24.35], [-0.88, 5.8, 24.32], [-0.92, 7.47, 24.78], [-0.97, 7.27, 26.5], [-10.14, 0.11, 6.67], [-10.14, 0.28, 8.33], [-10.14, 2.02, 8.55], [-8.3, 7.79, 8.87], [-10.14, 3.9, 10.71], [-8.3, 1.88, 11.01], [-8.3, 3.61, 11.24], [-8.3, 3.77, 12.9], [-10.14, 1.82, 13.5], [-10.14, 1.65, 15.16], [-10.14, 3.82, 15.38], [-8.3, 1.95, 15.69], [-10.14, 1.95, 17.51], [-8.3, 0.08, 17.82], [-8.3, 2.25, 18.04], [-8.3, 2.08, 19.71], [-10.14, 0.13, 20.3], [-10.13, 0.29, 21.96], [-10.08, 2.04, 22.2], [-8.27, 7.78, 22.63], [-10.07, 3.78, 24.69], [-8.19, 1.8, 24.71], [-8.24, 3.53, 24.74], [-8.0, 3.48, 26.74], [-10.14, 4.01, 6.67], [-10.14, 4.18, 8.33], [-10.14, 5.92, 8.55], [-8.3, 3.89, 8.87], [-10.14, 0.0, 10.71], [-8.3, 5.78, 11.01], [-8.3, 7.51, 11.24], [-8.3, 7.67, 12.9], [-10.14, 5.72, 13.5], [-10.14, 5.55, 15.16], [-10.14, 7.72, 15.38], [-8.3, 5.85, 15.69], [-10.14, 5.85, 17.51], [-8.3, 3.98, 17.82], [-8.3, 6.15, 18.04], [-8.3, 5.99, 19.71], [-10.14, 4.04, 20.3], [-10.12, 4.18, 21.94], [-10.13, 5.92, 22.2], [-8.31, 3.88, 22.64], [-10.18, 0.1, 24.31], [-8.35, 5.69, 24.73], [-8.34, 7.43, 24.79], [-8.72, 7.43, 26.61], [-10.19, 2.44, 39.41], [-5.0, 5.9, 38.84], [-7.15, 5.07, 38.82], [-9.26, 5.92, 38.22], [-8.45, 3.29, 38.06], [-6.96, 7.0, 37.31], [-10.63, 4.19, 37.58], [-5.45, 5.1, 36.81], [-8.24, 5.08, 36.45], [-6.85, 3.28, 35.88], [-9.03, 2.52, 35.89], [-0.12, 3.28, 35.23], [-6.57, 5.89, 34.99], [-8.81, 4.4, 34.36], [-8.81, 6.73, 34.38], [-7.31, 2.49, 33.82], [-10.06, 2.5, 33.43], [-5.01, 5.88, 32.88], [-7.21, 5.1, 32.84], [-9.35, 5.87, 32.19], [-8.41, 3.29, 31.99], [-6.98, 7.01, 31.36], [-10.66, 4.13, 31.36], [-5.45, 5.09, 30.78], [-8.22, 5.11, 30.37], [-6.85, 3.28, 29.86], [-9.06, 2.48, 29.71], [-0.11, 3.24, 29.31], [-6.55, 5.81, 29.01], [-8.83, 4.49, 28.32], [-8.69, 6.82, 28.16], [-7.23, 2.46, 27.82], [-2.81, 5.04, 39.41], [-8.69, 0.7, 38.84], [-10.84, 7.67, 38.82], [-1.89, 0.72, 38.22], [-1.08, 5.89, 38.06], [-10.65, 1.8, 37.31], [-3.26, 6.79, 37.58], [-9.14, 7.7, 36.81], [-0.86, 7.68, 36.45], [-10.54, 5.88, 35.88], [-1.66, 5.12, 35.89], [-3.81, 5.88, 35.23], [-10.25, 0.69, 34.99], [-1.44, 7.0, 34.36], [-1.43, 1.53, 34.38], [-10.99, 5.09, 33.82], [-2.69, 5.1, 33.43], [-8.69, 0.67, 32.88], [-10.89, 7.7, 32.84], [-1.98, 0.65, 32.23], [-1.02, 5.88, 31.98], [-10.65, 1.8, 31.4], [-3.29, 6.71, 31.37], [-9.12, 7.7, 30.76], [-0.85, 7.66, 30.4], [-10.58, 5.85, 29.77], [-1.7, 5.09, 29.68], [-3.82, 5.84, 29.24], [-10.28, 0.65, 29.07], [-1.46, 7.11, 28.29], [-1.4, 1.56, 28.49], [-10.96, 4.8, 27.78], [-6.5, 7.64, 39.41], [-1.31, 3.3, 38.84], [-3.47, 2.47, 38.82], [-5.58, 3.32, 38.22], [-4.76, 0.69, 38.06], [-3.27, 4.4, 37.31], [-6.95, 1.58, 37.58], [-1.76, 2.5, 36.81], [-4.55, 2.48, 36.45], [-3.16, 0.68, 35.88], [-5.35, 7.72, 35.89], [-7.49, 0.68, 35.23], [-2.88, 3.29, 34.99], [-5.12, 1.8, 34.36], [-5.12, 4.13, 34.38], [-3.62, 7.69, 33.82], [-6.37, 7.7, 33.43], [-1.32, 3.28, 32.89], [-3.52, 2.5, 32.85], [-5.66, 3.26, 32.22], [-4.73, 0.68, 32.0], [-3.28, 4.4, 31.38], [-6.99, 1.53, 31.35], [-1.77, 2.5, 30.83], [-4.54, 2.49, 30.4], [-3.17, 0.66, 29.89], [-5.41, 7.67, 29.73], [-7.51, 0.71, 29.21], [-2.88, 3.21, 29.06], [-5.17, 1.78, 28.39], [-4.97, 4.14, 28.23], [-3.6, 7.54, 27.9]], "relaxed_positions_A": [[-6.45, 0.11, 6.67], [-6.45, 0.28, 8.33], [-6.46, 2.02, 8.55], [-4.61, 7.79, 8.87], [-6.46, 3.9, 10.71], [-4.61, 1.88, 11.01], [-4.61, 3.61, 11.24], [-4.61, 3.77, 12.9], [-6.45, 1.82, 13.5], [-6.45, 1.65, 15.16], [-6.45, 3.82, 15.38], [-4.61, 1.95, 15.69], [-6.45, 1.95, 17.51], [-4.61, 0.08, 17.82], [-4.61, 2.25, 18.04], [-4.61, 2.08, 19.71], [-6.45, 0.13, 20.3], [-6.47, 0.31, 21.96], [-6.44, 2.07, 22.2], [-4.7, 0.06, 22.71], [-6.43, 4.16, 24.38], [-4.71, 2.05, 24.67], [-4.61, 3.78, 24.77], [-4.84, 3.96, 26.6], [-6.45, 4.01, 6.67], [-6.45, 4.18, 8.33], [-6.46, 5.92, 8.55], [-4.61, 3.89, 8.87], [-6.46, 0.0, 10.71], [-4.61, 5.78, 11.01], [-4.61, 7.51, 11.24], [-4.61, 7.67, 12.9], [-6.45, 5.72, 13.5], [-6.45, 5.55, 15.16], [-6.45, 7.72, 15.38], [-4.61, 5.85, 15.69], [-6.45, 5.85, 17.51], [-4.61, 3.98, 17.82], [-4.61, 6.15, 18.04], [-4.61, 5.99, 19.71], [-6.45, 4.04, 20.3], [-6.44, 4.22, 21.97], [-6.46, 5.98, 22.17], [-4.63, 4.04, 22.66], [-6.53, 7.81, 24.84], [-4.55, 6.02, 24.92], [-4.64, 7.72, 24.76], [-4.38, 0.51, 26.69], [-2.77, 0.11, 6.67], [-2.77, 0.28, 8.33], [-2.77, 2.02, 8.55], [-0.93, 7.79, 8.87], [-2.77, 3.9, 10.71], [-0.93, 1.88, 11.01], [-0.92, 3.61, 11.24], [-0.92, 3.77, 12.9], [-2.77, 1.82, 13.5], [-2.77, 1.65, 15.16], [-2.77, 3.82, 15.38], [-0.92, 1.95, 15.69], [-2.77, 1.95, 17.51], [-0.92, 0.08, 17.82], [-0.92, 2.25, 18.04], [-0.92, 2.08, 19.71], [-2.77, 0.13, 20.3], [-2.76, 0.05, 21.97], [-2.85, 2.1, 22.2], [-0.93, 0.13, 22.47], [-2.82, 4.05, 24.59], [-0.95, 2.08, 25.02], [-0.87, 3.78, 24.71], [-0.81, 4.58, 26.49], [-2.77, 4.01, 6.67], [-2.77, 4.18, 8.33], [-2.77, 5.92, 8.55], [-0.93, 3.89, 8.87], [-2.77, 0.0, 10.71], [-0.93, 5.78, 11.01], [-0.92, 7.51, 11.24], [-0.92, 7.67, 12.9], [-2.77, 5.72, 13.5], [-2.77, 5.55, 15.16], [-2.77, 7.72, 15.38], [-0.92, 5.85, 15.69], [-2.77, 5.85, 17.51], [-0.92, 3.98, 17.82], [-0.92, 6.15, 18.04], [-0.92, 5.99, 19.71], [-2.77, 4.04, 20.3], [-2.77, 3.95, 21.96], [-2.8, 5.98, 22.2], [-0.92, 3.91, 22.62], [-2.71, 0.2, 24.35], [-0.9, 5.89, 24.3], [-0.93, 7.56, 24.76], [-0.96, 7.36, 26.48], [-10.14, 0.11, 6.67], [-10.14, 0.28, 8.33], [-10.14, 2.02, 8.55], [-8.3, 7.79, 8.87], [-10.14, 3.9, 10.71], [-8.3, 1.88, 11.01], [-8.3, 3.61, 11.24], [-8.3, 3.77, 12.9], [-10.14, 1.82, 13.5], [-10.14, 1.65, 15.16], [-10.14, 3.82, 15.38], [-8.3, 1.95, 15.69], [-10.14, 1.95, 17.51], [-8.3, 0.08, 17.82], [-8.3, 2.25, 18.04], [-8.3, 2.08, 19.71], [-10.14, 0.13, 20.3], [-10.14, 0.07, 21.96], [-10.07, 2.08, 22.19], [-8.22, 7.84, 22.68], [-10.07, 3.9, 24.66], [-8.22, 1.89, 24.71], [-8.23, 3.61, 24.72], [-8.0, 3.49, 26.75], [-10.14, 4.01, 6.67], [-10.14, 4.18, 8.33], [-10.14, 5.92, 8.55], [-8.3, 3.89, 8.87], [-10.14, 0.0, 10.71], [-8.3, 5.78, 11.01], [-8.3, 7.51, 11.24], [-8.3, 7.67, 12.9], [-10.14, 5.72, 13.5], [-10.14, 5.55, 15.16], [-10.14, 7.72, 15.38], [-8.3, 5.85, 15.69], [-10.14, 5.85, 17.51], [-8.3, 3.98, 17.82], [-8.3, 6.15, 18.04], [-8.3, 5.99, 19.71], [-10.14, 4.04, 20.3], [-10.12, 3.97, 21.95], [-10.1, 5.95, 22.21], [-8.25, 3.95, 22.66], [-10.2, 0.18, 24.29], [-8.35, 5.78, 24.76], [-8.36, 7.51, 24.79], [-8.82, 7.54, 26.63], [-10.14, 2.55, 39.43], [-4.96, 6.01, 38.86], [-7.11, 5.18, 38.85], [-9.22, 6.03, 38.24], [-8.41, 3.4, 38.09], [-6.92, 7.11, 37.33], [-10.59, 4.3, 37.6], [-5.41, 5.21, 36.84], [-8.19, 5.19, 36.48], [-6.81, 3.39, 35.9], [-8.99, 2.63, 35.92], [-0.08, 3.39, 35.26], [-6.52, 6.0, 35.02], [-8.77, 4.51, 34.38], [-8.76, 6.84, 34.41], [-7.26, 2.6, 33.84], [-10.02, 2.61, 33.45], [-4.96, 6.0, 32.9], [-7.16, 5.2, 32.85], [-9.31, 5.98, 32.2], [-8.35, 3.39, 31.99], [-6.94, 7.11, 31.38], [-10.6, 4.23, 31.37], [-5.4, 5.21, 30.81], [-8.18, 5.21, 30.38], [-6.79, 3.38, 29.82], [-9.01, 2.56, 29.77], [-0.04, 3.32, 29.31], [-6.52, 5.91, 29.04], [-8.76, 4.59, 28.32], [-8.69, 6.92, 28.15], [-7.22, 2.49, 27.82], [-2.77, 5.15, 39.43], [-8.64, 0.81, 38.86], [-10.8, 7.78, 38.85], [-1.85, 0.83, 38.24], [-1.03, 6.0, 38.09], [-10.6, 1.91, 37.33], [-3.22, 6.9, 37.6], [-9.09, 7.81, 36.84], [-0.82, 7.79, 36.48], [-10.49, 5.99, 35.9], [-1.62, 5.23, 35.92], [-3.76, 5.99, 35.26], [-10.21, 0.8, 35.02], [-1.39, 7.11, 34.38], [-1.39, 1.64, 34.41], [-10.95, 5.2, 33.84], [-2.64, 5.21, 33.45], [-8.63, 0.79, 32.9], [-10.84, 7.8, 32.86], [-1.95, 0.77, 32.24], [-0.98, 5.99, 31.98], [-10.61, 1.89, 31.42], [-3.24, 6.82, 31.38], [-9.08, 7.81, 30.8], [-0.81, 7.76, 30.41], [-10.53, 5.94, 29.7], [-1.67, 5.2, 29.72], [-3.78, 5.93, 29.24], [-10.24, 0.73, 29.09], [-1.43, 7.28, 28.28], [-1.36, 1.69, 28.48], [-10.89, 4.83, 27.74], [-6.46, 7.75, 39.43], [-1.27, 3.41, 38.86], [-3.42, 2.58, 38.85], [-5.53, 3.43, 38.24], [-4.72, 0.8, 38.09], [-3.23, 4.51, 37.33], [-6.9, 1.69, 37.6], [-1.72, 2.61, 36.84], [-4.51, 2.59, 36.48], [-3.12, 0.78, 35.9], [-5.3, 7.83, 35.92], [-7.45, 0.79, 35.26], [-2.84, 3.4, 35.02], [-5.08, 1.91, 34.38], [-5.08, 4.24, 34.41], [-3.58, 7.8, 33.84], [-6.33, 7.81, 33.45], [-1.26, 3.41, 32.92], [-3.47, 2.6, 32.86], [-5.63, 3.38, 32.22], [-4.68, 0.79, 32.0], [-3.24, 4.5, 31.39], [-6.93, 1.63, 31.37], [-1.72, 2.61, 30.85], [-4.51, 2.59, 30.4], [-3.14, 0.76, 29.88], [-5.37, 7.77, 29.76], [-7.48, 0.78, 29.23], [-2.85, 3.32, 29.08], [-5.14, 1.86, 28.36], [-4.97, 4.29, 28.24], [-3.55, 7.62, 27.89]], "largest_force_eV_per_A": 0.153}, "notes_on_the_results": {"warnings": ["The Fermi level has reached r²SCAN's own conduction band, whose carriers hold it back, so the barriers are less sure. The edges are read just behind the relaxed atoms."]}, "run_times": ["structure search with the learned potential PET-MAD and D3 (240 atoms): 670 s on 16 vCPUs (AMD EPYC).", "r²SCAN+rVV10 potentials and edges of a bulk crystal in our DFT code (16 atoms): 6 s on 16 vCPUs (AMD EPYC).", "HSE06 band edges of a bulk crystal in our DFT code (16 atoms): 13 s on 16 vCPUs (Intel Xeon).", "r²SCAN+rVV10 relaxation of a slab in our DFT code, 3 runs (96 to 240 atoms): 163 to 1,830 s each on 16 vCPUs (AMD EPYC, Intel Xeon).", "r²SCAN+rVV10 single point of a slab in our DFT code (240 atoms): 518 s on 60 vCPUs (AMD EPYC).", "r²SCAN+rVV10 single point of a slab in our DFT code, 2 runs (96 to 144 atoms): 88 to 213 s each on 16 vCPUs (Intel Xeon)."]}